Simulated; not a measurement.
{"formula": "CdBO2(OH)", "space_group": "P2_1/c", "property": "Bader charges", "method": {"name": "r²SCAN, with Bader's analysis of the density", "program": "our DFT code", "known_error": "In our tests on over 100 crystals, our DFT code's and VASP's mean charges of an element differed by 0.01 e in the median, and by about 0.3 e at most, in perchlorates, where our DFT code's match a calculation with all the electrons."}, "notes": ["A Bader charge is not an oxidation state: in a salt it's usually smaller, and in an alloy it also counts how the atoms share the space.", "Our own script averages the atoms' charges, and gives any maximum of the density on a bond between two like atoms of a non-metal or metalloid to those atoms.", "The remaining notes are on the crystal's structure and ground state.", "The gap in r²SCAN is typically 20 to 30% too narrow, by our tests."], "values": {"mean_charges_e": {"Cd": 1.41, "H": 0.64, "B": 2.41, "O": -1.49}, "mean_basin_volumes_Å3": {"Cd": 14.4, "H": 1.3, "B": 1.6, "O": 14.5}}, "structure": {"cell": {"a": 3.414, "b": 9.382, "c": 8.091, "beta": 110.63}, "sites": [["Cd", "4e", 0.0746, 0.0032, 0.2931], ["H", "4e", 0.2181, 0.7393, 0.6565], ["B", "4e", 0.2762, 0.2313, 0.0671], ["O", "4e", 0.0273, 0.6658, 0.5775], ["O", "4e", 0.3086, 0.1231, 0.5673], ["O", "4e", 0.4967, 0.6482, 0.2941]], "relaxed_in": "r²SCAN", "starting_structure": "a guess, made by putting other elements into another crystal's structure, and relaxing or resizing it with learned potentials"}, "ground_state": {"method": "r²SCAN", "program": "our DFT code", "energy_above_hull_meV_per_atom": 0, "magnetic_order": "none"}, "run_times": {"this_property": ["Our DFT code, r²SCAN single point with Bader charges (24 atoms, 162 k-points): 14 s on 16 vCPUs (Intel Xeon)."]}}